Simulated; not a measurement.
{"subject": "Diffusion of the O vacancy, at charge +2, along the Σ5 (310)[001] symmetric tilt boundary of MgO (rock salt)", "series": ["Vacancies, alone or with a guest, diffusing along the Σ5 (310)[001] symmetric tilt boundary of MgO (rock salt), in which the moving element or its charge changes", "Diffusion of the O vacancy, at charge +2, along grain boundaries of MgO (rock salt), in which the boundary changes"], "method": "Plane-wave PAW r²SCAN, at a cutoff of 540 eV, with no spin–orbit coupling, zero-point energy, tunnelling or entropy. The periodic cell has 392 sites and one defect, 10.7 Å from its images. Its size is fixed, as are the atoms at its second boundary, 17.8 Å away. The perfect crystal's cell has 128 sites, and meshes that are about as dense. A learned potential proposed the defect's forms and the hops between them, some of several atoms at once, within about 4.5 Å of the boundary. An optimiser of ours then relaxed on r²SCAN's forces the forms that might be lowest, and the forms and saddles of the lowest routes, aiming at 0.03 eV/Å, on 2 k-points and with a Gaussian smearing of 0.01 eV. Those runs had no spin. Hops in which atoms pass from site to site in a ring round the cell were left out. Each relaxed hop was traced from end to end, in steps that move no atom by more than about 0.7 Å, so a short one may have no points but its ends and its top. No frequencies were calculated. Each energy is a single point on 2 k-points, with a search for lower electronic states, extrapolated from a smearing of 0.01 eV. In the hybrids that search is the program's lighter one. The other methods are such single points on r²SCAN's deciding structures, on 2 k-points, scaled to their own volume of MgO: HSE06 (510 eV, lengths × 0.9995), DD-PBE0 (510 eV, lengths × 0.9958) and PBEsol (510 eV, lengths × 1.0027). Lengths, charges and moments are r²SCAN's. DD-PBE0 is a dielectric-dependent hybrid, whose share of exact exchange, 0.333, is one over r²SCAN's electronic permittivity of the host. The cell's charge is fixed, on a uniform background, with no correction for its images. Levels are means over the k-points, counted from the perfect crystal's valence edge. One with little share near the defect is the host's. The cell's charge bends the bands, and so shifts them by tenths of an eV or more. A route is a chain of hops that carries the defect on without end, at least partly along the named direction, and its migration barrier is its highest point over that defect's lowest form. Of the host's atoms only O was sent from site to site, so forms and routes with antisites weren't sought, though any that turned up count. They could raise or lower the barrier. The clean boundary has the crystal's composition, and a strongly bound defect may mean that a real one doesn't. Each migration barrier counts from the lowest state in its own cell, so where the boundary binds the mover it can have a higher one than the crystal and still carry more.", "known_errors": "In random cases with a gap, a second search, twice as hard and on another potential, changed the easiest direction's value by 0.14 eV on average (10% of the mean value), and by over 0.1 eV in 2 of 12, and the other direction's by 0.05 eV on average (3% of the mean value), and by over 0.1 eV in 1 of 10. In tests, mostly of metals' grain boundaries, a new search in a cell of about twice the area changed the easiest direction's value by 0.15 eV on average (8% of the mean value), and by over 0.1 eV in 7 of 12, and the other direction's by 0.13 eV on average (6% of the mean value), and by over 0.1 eV in 3 of 11. One ordered boundary or interface at 0 K isn't a real one, which is more disordered and has many routes.", "lab_check": "This sort missed its lab check, of migration barriers in oxides. The mean error of r²SCAN was 2.69 eV for 6 measured activation energies, none in HfO₂ (75% of their size, with all of ours too low). Differences between movers in one oxide were off by 2.33 eV, or 166% of their measured size. A measured one can include the cost of forming the defect, which a migration barrier doesn't.", "clean_boundary": {"method": "r²SCAN", "crystal": "rock salt", "sigma": 5, "disorientation_deg": 36.87, "energy_J_m2": 1.704, "excess_volume_A": 1.29, "work_of_separation_J_m2": 1.51, "roomiest_hole_radius_A": 2.68, "roomiest_hole_radius_in_the_bulk_A": 1.82, "repeat_in_coincidence_cells": 1, "found_by": "A search of 465 trials on interatomic potentials, ranked by the learned PET-MAD, varied the grains' slide, the boundary's number of atoms and its repeat, at the crystal's composition. r²SCAN relaxed the lowest candidates, and this is the lowest of those that ended soundly, or the simplest that ties with it."}, "gap_of_the_perfect_crystal_eV": {"r²SCAN": 5.69, "HSE06": 6.56, "DD-PBE0": 8.27, "PBEsol": 4.62}, "in_the_perfect_crystal": [{"defect": "the O vacancy", "searched": {"PET-MAD": {"starts": 5, "forms": 1, "paths": 4}, "r²SCAN": {"forms": 1, "paths": 1}}, "forms": [{"form": "A", "emptiest_O_site_before_it_was_emptied": {"neighbours_A": {"Mg": [2.1, 2.1, 2.1, 2.1, 2.1, 2.1]}, "next_atom_beyond_those_A": 2.97, "Voronoi_volume_A3": 9.3}, "nearest_atom_to_that_site_now_A": 2.3, "levels": {"r²SCAN": {"highest_filled": {"eV": -0.15, "share_near_the_defect": 0.06}, "lowest_empty": {"eV": 3.03, "share_near_the_defect": 0.93}}, "HSE06": {"highest_filled": {"eV": -0.16, "share_near_the_defect": 0.06}, "lowest_empty": {"eV": 3.92, "share_near_the_defect": 0.94}}}, "over_the_lowest_form_eV": {"r²SCAN": 0.0}}], "main_hops": [{"hop": 1, "between_forms": ["A", "A"], "atoms_that_move_A": [["O", 2.83]], "O_at_the_top": {"neighbours_A": {"Mg": [1.81, 1.81]}, "next_atom_beyond_those_A": 2.56, "Voronoi_volume_A3": 11.7, "Bader_charge_e": -1.72}, "levels": {"r²SCAN": {"highest_filled": {"eV": 0.38, "share_near_the_defect": 0.89}, "lowest_empty": {"eV": 4.36, "share_near_the_defect": 0.9}}, "HSE06": {"highest_filled": {"eV": 0.35, "share_near_the_defect": 0.88}, "lowest_empty": {"eV": 5.23, "share_near_the_defect": 0.9}}}, "top_over_its_two_ends_eV": {"r²SCAN": [2.23, 2.23]}, "top_over_the_lowest_form_eV": {"r²SCAN": 2.23}}], "lowest_route_in_any_direction": {"hops_in_a_repeat": 1, "repeat_A": 2.97, "highest_hop": 1, "migration_barrier_eV": {"r²SCAN": 2.23, "HSE06": 2.17, "DD-PBE0": 2.22, "PBEsol": 2.07}}}], "at_the_boundary": [{"defect": "the O vacancy", "searched": {"PET-MAD": {"starts": 44, "forms": 12, "paths": 120}, "r²SCAN": {"forms": 13, "paths": 4, "further_tops_looked_at": 28}}, "forms": [{"form": "A", "emptiest_O_site_before_it_was_emptied": {"height_A": 0.92, "neighbours_A": {"Mg": [1.97, 2.02, 2.06, 2.1, 2.1]}, "next_atom_beyond_those_A": 2.89, "Voronoi_volume_A3": 11.7}, "nearest_atom_to_that_site_now_A": 2.18, "levels": {"r²SCAN": {"highest_filled": {"eV": 0.26, "share_near_the_defect": 0.0}, "lowest_empty": {"eV": 2.65, "share_near_the_defect": 0.83}}, "HSE06": {"highest_filled": {"eV": 0.24, "share_near_the_defect": 0.0}, "lowest_empty": {"eV": 3.53, "share_near_the_defect": 0.84}}}, "over_the_lowest_form_eV": {"r²SCAN": 0.0}}, {"form": "B", "emptiest_O_site_before_it_was_emptied": {"height_A": 3.58, "neighbours_A": {"Mg": [2.08, 2.09, 2.1, 2.1, 2.11, 2.17]}, "next_atom_beyond_those_A": 2.89, "Voronoi_volume_A3": 9.4}, "nearest_atom_to_that_site_now_A": 2.24, "levels": {"r²SCAN": {"highest_filled": {"eV": 0.36, "share_near_the_defect": 0.0}, "lowest_empty": {"eV": 2.9, "share_near_the_defect": 0.88}}, "HSE06": {"highest_filled": {"eV": 0.34, "share_near_the_defect": 0.0}, "lowest_empty": {"eV": 3.81, "share_near_the_defect": 0.88}}}, "over_the_lowest_form_eV": {"r²SCAN": 0.01}}, {"form": "C", "emptiest_O_site_before_it_was_emptied": {"height_A": 3.72, "neighbours_A": {"Mg": [2.08, 2.09, 2.1, 2.1, 2.12, 2.17]}, "next_atom_beyond_those_A": 2.9, "Voronoi_volume_A3": 9.4}, "nearest_atom_to_that_site_now_A": 2.24, "levels": {"r²SCAN": {"highest_filled": {"eV": 0.37, "share_near_the_defect": 0.0}, "lowest_empty": {"eV": 2.89, "share_near_the_defect": 0.88}}}, "over_the_lowest_form_eV": {"r²SCAN": 0.02}}, {"form": "D", "emptiest_O_site_before_it_was_emptied": {"height_A": 2.27, "neighbours_A": {"Mg": [2.0, 2.04, 2.08, 2.1, 2.1]}, "next_atom_beyond_those_A": 2.9, "Voronoi_volume_A3": 13.1}, "nearest_atom_to_that_site_now_A": 2.2, "levels": {"r²SCAN": {"highest_filled": {"eV": 0.42, "share_near_the_defect": 0.0}, "lowest_empty": {"eV": 2.36, "share_near_the_defect": 0.86}}}, "over_the_lowest_form_eV": {"r²SCAN": 0.19}}, {"form": "E", "emptiest_O_site_before_it_was_emptied": {"height_A": 2.42, "neighbours_A": {"Mg": [2.0, 2.04, 2.08, 2.1, 2.1]}, "next_atom_beyond_those_A": 2.9, "Voronoi_volume_A3": 13.1}, "nearest_atom_to_that_site_now_A": 2.2, "levels": {"r²SCAN": {"highest_filled": {"eV": 0.4, "share_near_the_defect": 0.0}, "lowest_empty": {"eV": 2.32, "share_near_the_defect": 0.86}}}, "over_the_lowest_form_eV": {"r²SCAN": 0.2}}, {"form": "F", "emptiest_O_site_before_it_was_emptied": {"height_A": 1.59, "neighbours_A": {"Mg": [1.99, 1.99, 2.1, 2.1, 2.13]}, "next_atom_beyond_those_A": 2.9, "Voronoi_volume_A3": 12.1}, "nearest_atom_to_that_site_now_A": 2.18, "levels": {"r²SCAN": {"highest_filled": {"eV": 0.38, "share_near_the_defect": 0.0}, "lowest_empty": {"eV": 2.34, "share_near_the_defect": 0.8}}}, "over_the_lowest_form_eV": {"r²SCAN": 0.42}}, {"form": "G", "emptiest_O_site_before_it_was_emptied": {"height_A": 4.88, "neighbours_A": {"Mg": [2.09, 2.09, 2.1, 2.1, 2.12, 2.2]}, "next_atom_beyond_those_A": 2.93, "Voronoi_volume_A3": 9.5}, "nearest_atom_to_that_site_now_A": 2.27, "levels": {"r²SCAN": {"highest_filled": {"eV": 0.37, "share_near_the_defect": 0.0}, "lowest_empty": {"eV": 2.58, "share_near_the_defect": 0.91}}}, "over_the_lowest_form_eV": {"r²SCAN": 0.65}}, {"form": "H", "emptiest_O_site_before_it_was_emptied": {"height_A": 4.26, "neighbours_A": {"Mg": [2.05, 2.08, 2.09, 2.1, 2.1, 2.11]}, "next_atom_beyond_those_A": 2.94, "Voronoi_volume_A3": 9.1}, "nearest_atom_to_that_site_now_A": 2.26, "levels": {"r²SCAN": {"highest_filled": {"eV": 0.39, "share_near_the_defect": 0.0}, "lowest_empty": {"eV": 2.3, "share_near_the_defect": 0.91}}}, "over_the_lowest_form_eV": {"r²SCAN": 0.78}}, {"form": "I", "emptiest_O_site_before_it_was_emptied": {"height_A": 4.41, "neighbours_A": {"Mg": [2.05, 2.08, 2.09, 2.1, 2.1, 2.11]}, "next_atom_beyond_those_A": 2.94, "Voronoi_volume_A3": 9.1}, "nearest_atom_to_that_site_now_A": 2.25, "levels": {"r²SCAN": {"highest_filled": {"eV": 0.4, "share_near_the_defect": 0.0}, "lowest_empty": {"eV": 2.28, "share_near_the_defect": 0.91}}}, "over_the_lowest_form_eV": {"r²SCAN": 0.8}}], "main_hops": [{"hop": 1, "between_forms": ["F", "D"], "atoms_that_move_A": [["O", 2.6]], "O_at_the_top": {"height_A": 1.38, "neighbours_A": {"Mg": [1.81, 1.82]}, "next_atom_beyond_those_A": 3.03, "Voronoi_volume_A3": 20.4, "Bader_charge_e": -1.69}, "levels": {"r²SCAN": {"highest_filled": {"eV": 0.4, "share_near_the_defect": 0.0}, "lowest_empty": {"eV": 3.29, "share_near_the_defect": 0.66}}, "HSE06": {"highest_filled": {"eV": 0.41, "share_near_the_defect": 0.0}, "lowest_empty": {"eV": 4.21, "share_near_the_defect": 0.69}}}, "top_over_its_two_ends_eV": {"r²SCAN": [1.13, 1.37]}, "top_over_the_lowest_form_eV": {"r²SCAN": 1.55}}, {"hop": 2, "between_forms": ["F", "D"], "atoms_that_move_A": [["O", 2.6]], "O_at_the_top": {"height_A": 1.39, "neighbours_A": {"Mg": [1.81, 1.82]}, "next_atom_beyond_those_A": 3.02, "Voronoi_volume_A3": 20.4, "Bader_charge_e": -1.69}, "levels": {"r²SCAN": {"highest_filled": {"eV": 0.4, "share_near_the_defect": 0.0}, "lowest_empty": {"eV": 3.33, "share_near_the_defect": 0.68}}, "HSE06": {"highest_filled": {"eV": 0.4, "share_near_the_defect": 0.0}, "lowest_empty": {"eV": 4.24, "share_near_the_defect": 0.71}}}, "top_over_its_two_ends_eV": {"r²SCAN": [1.13, 1.37]}, "top_over_the_lowest_form_eV": {"r²SCAN": 1.55}}, {"hop": 3, "between_forms": ["B", "D"], "atoms_that_move_A": [["O", 2.78]], "O_at_the_top": {"height_A": 2.73, "neighbours_A": {"Mg": [1.85, 1.91]}, "next_atom_beyond_those_A": 2.58, "Voronoi_volume_A3": 12.5, "Bader_charge_e": -1.72}, "levels": {"r²SCAN": {"highest_filled": {"eV": 0.36, "share_near_the_defect": 0.0}, "lowest_empty": {"eV": 3.37, "share_near_the_defect": 0.68}}}, "top_over_its_two_ends_eV": {"r²SCAN": [1.79, 1.61]}, "top_over_the_lowest_form_eV": {"r²SCAN": 1.8}}, {"hop": 4, "between_forms": ["B", "D"], "atoms_that_move_A": [["O", 2.87], ["O", 2.86]], "O_at_the_top": {"height_A": 3.53, "neighbours_A": {"Mg": [1.82, 1.83]}, "next_atom_beyond_those_A": 2.51, "Voronoi_volume_A3": 12.1, "Bader_charge_e": -1.72}, "levels": {"r²SCAN": {"highest_filled": {"eV": 0.39, "share_near_the_defect": 0.0}, "lowest_empty": {"eV": 3.19, "share_near_the_defect": 0.74}}, "HSE06": {"highest_filled": {"eV": 0.39, "share_near_the_defect": 0.0}, "lowest_empty": {"eV": 4.12, "share_near_the_defect": 0.76}}}, "top_over_its_two_ends_eV": {"r²SCAN": [2.2, 2.03]}, "top_over_the_lowest_form_eV": {"r²SCAN": 2.21}}], "lowest_route_along_[001]": {"hops_in_a_repeat": 2, "repeat_A": {"[001]": 4.2, "[1-30]": 0.0}, "highest_hop": 2, "migration_barrier_eV": {"r²SCAN": 1.55, "HSE06": 1.53, "DD-PBE0": 1.58, "PBEsol": 1.49}}, "lowest_route_along_[1-30]": {"hops_in_a_repeat": 2, "repeat_A": {"[001]": 0.0, "[1-30]": 6.65}, "highest_hop": 4, "migration_barrier_eV": {"r²SCAN": 2.21, "HSE06": 2.14, "DD-PBE0": 2.21, "PBEsol": 2.06}}}], "result": {"in the perfect crystal": {"migration_barrier_eV": {"r²SCAN": 2.23, "HSE06": 2.17, "DD-PBE0": 2.22, "PBEsol": 2.07}}, "along [001]": {"migration_barrier_eV": {"r²SCAN": 1.55, "HSE06": 1.53, "DD-PBE0": 1.58, "PBEsol": 1.49}}, "along [1-30]": {"migration_barrier_eV": {"r²SCAN": 2.21, "HSE06": 2.14, "DD-PBE0": 2.21, "PBEsol": 2.06}}, "easiest_direction_less_the_perfect_crystal_eV": {"r²SCAN": -0.67, "HSE06": -0.64, "DD-PBE0": -0.64, "PBEsol": -0.59}, "agreement": "The methods agree on the sign. In r²SCAN, HSE06, DD-PBE0 and PBEsol the migration barrier is lower along the boundary. They span 0.08 eV, or 12% of the largest. A charged cell gives no segregation energy, so this doesn't say whether the boundary carries more or less than the crystal. A barrier can be higher only because the defect is bound.", "log10_rates": {"about": "The common logarithm of (kT/h) exp(−E/kT), per second, with that migration barrier as E. The prefactor is assumed, and entropies and correlation are left out, so it may be off by a few powers of ten. It's for a defect that is already there.", "at_400_C": {"easiest direction": {"r²SCAN": 1.5, "HSE06": 1.7, "DD-PBE0": 1.3, "PBEsol": 2.0, "spread": 0.7}, "perfect crystal": {"r²SCAN": -3.5, "HSE06": -3.1, "DD-PBE0": -3.5, "PBEsol": -2.4, "spread": 1.1}}, "at_1000_C": {"easiest direction": {"r²SCAN": 7.3, "HSE06": 7.4, "DD-PBE0": 7.2, "PBEsol": 7.5, "spread": 0.3}, "perfect crystal": {"r²SCAN": 4.6, "HSE06": 4.8, "DD-PBE0": 4.6, "PBEsol": 5.2, "spread": 0.6}}}}, "structures": {"of": "the O vacancy, at the boundary, relaxed in r²SCAN", "cell_A": [[8.4075, 6.6467, 0.0], [-8.4075, 6.6467, 0.0], [-2.1019, -1.9943, 35.1555]], "boundary_at_z_A": 17.58, "symbols": "Mg Mg Mg Mg Mg Mg Mg Mg Mg Mg Mg Mg Mg Mg Mg Mg O O O O O O O O O O O O O O O O Mg Mg Mg Mg Mg Mg Mg Mg Mg Mg Mg Mg Mg Mg Mg Mg Mg Mg Mg Mg Mg Mg Mg Mg Mg Mg Mg Mg Mg Mg Mg Mg Mg Mg Mg Mg Mg Mg Mg Mg Mg Mg Mg Mg Mg Mg Mg Mg Mg Mg Mg Mg Mg Mg Mg Mg Mg Mg Mg Mg Mg Mg Mg Mg Mg Mg Mg Mg Mg Mg Mg Mg Mg Mg Mg Mg Mg Mg Mg Mg Mg Mg Mg Mg Mg Mg Mg Mg Mg Mg Mg Mg Mg Mg Mg Mg Mg Mg Mg Mg Mg Mg Mg Mg Mg Mg Mg Mg Mg Mg Mg Mg Mg Mg Mg Mg Mg Mg Mg Mg Mg Mg Mg Mg Mg Mg Mg Mg Mg Mg Mg Mg Mg Mg Mg Mg Mg Mg Mg Mg Mg Mg Mg Mg Mg Mg Mg Mg Mg Mg Mg Mg Mg Mg Mg Mg Mg Mg Mg Mg Mg Mg Mg Mg Mg Mg Mg Mg Mg Mg Mg Mg Mg Mg Mg Mg Mg Mg Mg Mg O O O O O O O O O O O O O O O O O O O O O O O O O O O O O O O O O O O O O O O O O O O O O O O O O O O O O O O O O O O O O O O O O O O O O O O O O O O O O O O O O O O O O O O O O O O O O O O O O O O O O O O O O O O O O O O O O O O O O O O O O O O O O O O O O O O O O O O O O O O O O O O O O O O O O O O O O O O O O O O O O O O O O O O O O O O O O O O O O O O", "lowest_form_A": [[-2.1, 7.08, 0.72], [-4.2, 11.87, 1.44], [-4.2, 9.88, 33.19], [-2.1, 5.09, 33.92], [2.1, 0.43, 0.72], [0.0, 5.23, 1.44], [0.0, 3.23, 33.19], [2.1, -1.56, 33.92], [2.1, 7.08, 0.72], [0.0, 11.87, 1.44], [0.0, 9.88, 33.19], [2.1, 5.09, 33.92], [6.31, 7.08, 0.72], [4.2, 11.87, 1.44], [4.2, 9.88, 33.19], [6.31, 5.09, 33.92], [-4.2, 7.12, 0.73], [-2.1, 11.86, 1.4], [-2.1, 9.86, 33.23], [-4.2, 5.13, 33.91], [0.0, 0.47, 0.73], [2.1, 5.21, 1.4], [2.1, 3.22, 33.23], [0.0, -1.52, 33.91], [0.0, 7.12, 0.73], [2.1, 11.86, 1.4], [2.1, 9.86, 33.23], [0.0, 5.13, 33.91], [4.2, 7.12, 0.73], [6.31, 11.86, 1.4], [6.31, 9.86, 33.23], [4.2, 5.13, 33.91], [-2.1, 10.0, 2.12], [-4.2, 8.0, 2.58], [-2.1, 12.63, 3.38], [-4.2, 10.63, 4.06], [-2.1, 8.64, 4.69], [-4.2, 6.66, 5.34], [-2.1, 11.31, 6.04], [-4.2, 9.31, 6.69], [-2.1, 7.33, 7.35], [-4.2, 11.98, 8.02], [-2.1, 9.99, 8.68], [-4.2, 8.0, 9.35], [-2.1, 12.65, 10.02], [-4.2, 10.67, 10.68], [-2.1, 8.67, 11.34], [-4.2, 6.67, 12.0], [-2.11, 11.34, 12.68], [-4.2, 9.38, 13.32], [-2.11, 7.36, 14.02], [-4.2, 12.01, 14.78], [-2.09, 10.0, 15.28], [-4.2, 8.28, 15.96], [-1.85, 6.25, 16.66], [-4.2, 6.2, 18.84], [-2.11, 8.07, 19.33], [-4.2, 9.94, 20.04], [-2.11, 11.93, 20.52], [-4.2, 7.32, 21.36], [-2.1, 9.31, 21.98], [-4.2, 11.3, 22.63], [-2.1, 6.62, 23.29], [-4.2, 8.63, 23.98], [-2.1, 10.63, 24.63], [-4.2, 5.97, 25.3], [-2.1, 7.96, 25.95], [-4.2, 9.96, 26.62], [-2.1, 5.31, 27.29], [-4.2, 7.3, 27.95], [-2.1, 9.3, 28.6], [-4.2, 11.3, 29.29], [-2.1, 6.63, 29.94], [-4.2, 8.62, 30.58], [-2.1, 10.63, 31.25], [-4.2, 6.0, 32.05], [-2.1, 8.0, 32.51], [2.1, 3.36, 2.12], [0.0, 1.35, 2.58], [2.1, 5.98, 3.38], [0.0, 3.98, 4.06], [2.1, 1.99, 4.69], [0.0, 0.02, 5.34], [2.1, 4.66, 6.04], [0.0, 2.67, 6.69], [2.1, 0.68, 7.35], [0.0, 5.34, 8.02], [2.1, 3.34, 8.68], [0.0, 1.35, 9.35], [2.1, 6.01, 10.02], [0.01, 4.01, 10.67], [2.1, 2.02, 11.34], [0.0, 0.03, 12.03], [2.11, 4.7, 12.68], [0.0, 2.7, 13.33], [2.11, 0.71, 14.02], [0.04, 5.34, 14.78], [2.09, 3.35, 15.28], [-0.07, 1.48, 15.98], [1.85, -0.4, 16.66], [-0.09, -0.45, 18.65], [2.11, 1.42, 19.33], [0.0, 3.28, 20.04], [2.11, 5.28, 20.52], [0.0, 0.66, 21.31], [2.1, 2.66, 21.98], [0.0, 4.64, 22.64], [2.1, -0.02, 23.29], [0.0, 1.98, 23.97], [2.1, 3.98, 24.63], [0.0, -0.68, 25.29], [2.1, 1.32, 25.95], [0.0, 3.32, 26.62], [2.1, -1.34, 27.29], [0.0, 0.65, 27.95], [2.1, 2.65, 28.6], [0.0, 4.65, 29.29], [2.1, -0.01, 29.94], [0.0, 1.98, 30.57], [2.1, 3.98, 31.25], [0.0, -0.64, 32.05], [2.1, 1.36, 32.51], [2.1, 10.0, 2.12], [0.0, 8.0, 2.58], [2.1, 12.63, 3.38], [0.0, 10.63, 4.06], [2.1, 8.64, 4.69], [0.0, 6.66, 5.34], [2.1, 11.31, 6.03], [-0.0, 9.31, 6.69], [2.1, 7.33, 7.35], [-0.0, 11.98, 8.02], [2.1, 9.98, 8.68], [-0.0, 7.99, 9.35], [2.1, 12.65, 10.0], [-0.01, 10.66, 10.67], [2.1, 8.66, 11.33], [-0.0, 6.68, 12.03], [2.08, 11.32, 12.63], [-0.0, 9.35, 13.33], [2.11, 7.36, 14.0], [-0.04, 11.98, 14.78], [2.11, 9.99, 15.28], [0.07, 8.13, 15.98], [2.15, 6.25, 16.68], [0.09, 6.19, 18.65], [2.12, 8.06, 19.37], [-0.0, 9.92, 20.04], [2.09, 11.91, 20.54], [-0.0, 7.31, 21.31], [2.1, 9.3, 21.99], [-0.0, 11.29, 22.64], [2.1, 6.63, 23.28], [-0.0, 8.63, 23.97], [2.1, 10.62, 24.63], [0.0, 5.97, 25.29], [2.1, 7.96, 25.95], [-0.0, 9.96, 26.62], [2.1, 5.31, 27.28], [0.0, 7.3, 27.95], [2.1, 9.3, 28.6], [0.0, 11.3, 29.29], [2.1, 6.63, 29.94], [0.0, 8.62, 30.57], [2.1, 10.63, 31.25], [0.0, 6.0, 32.05], [2.1, 8.0, 32.51], [6.31, 10.0, 2.12], [4.2, 8.0, 2.58], [6.31, 12.63, 3.38], [4.2, 10.63, 4.06], [6.31, 8.64, 4.69], [4.2, 6.66, 5.35], [6.31, 11.31, 6.03], [4.2, 9.31, 6.69], [6.31, 7.33, 7.35], [4.2, 11.98, 8.01], [6.31, 9.98, 8.68], [4.2, 7.99, 9.34], [6.31, 12.65, 10.0], [4.2, 10.65, 10.66], [6.31, 8.66, 11.33], [4.2, 6.67, 12.02], [6.33, 11.32, 12.63], [4.2, 9.32, 13.31], [6.3, 7.36, 14.0], [4.2, 11.91, 14.58], [6.3, 9.99, 15.28], [4.2, 8.12, 15.98], [6.26, 6.25, 16.68], [4.2, 6.21, 18.64], [6.29, 8.06, 19.37], [4.2, 9.92, 20.07], [6.32, 11.91, 20.55], [4.2, 7.3, 21.32], [6.31, 9.3, 21.99], [4.2, 11.29, 22.65], [6.31, 6.63, 23.28], [4.2, 8.63, 23.97], [6.31, 10.62, 24.63], [4.2, 5.97, 25.29], [6.31, 7.96, 25.95], [4.2, 9.96, 26.62], [6.31, 5.31, 27.28], [4.2, 7.3, 27.95], [6.31, 9.3, 28.6], [4.2, 11.3, 29.29], [6.31, 6.63, 29.94], [4.2, 8.62, 30.57], [6.31, 10.63, 31.25], [4.2, 6.0, 32.05], [6.31, 8.0, 32.51], [-4.2, 9.98, 2.09], [-2.1, 7.99, 2.61], [-4.2, 12.63, 3.4], [-2.1, 10.63, 4.08], [-4.2, 8.64, 4.71], [-2.1, 6.66, 5.37], [-4.2, 11.31, 6.06], [-2.1, 9.31, 6.72], [-4.2, 7.33, 7.38], [-2.1, 11.98, 8.05], [-4.2, 9.99, 8.72], [-2.1, 7.99, 9.39], [-4.2, 12.66, 10.05], [-2.1, 10.66, 10.72], [-4.2, 8.66, 11.39], [-2.12, 6.66, 12.08], [-4.2, 11.35, 12.71], [-2.11, 9.34, 13.36], [-4.2, 7.3, 14.14], [-2.11, 12.0, 14.79], [-4.2, 10.06, 15.3], [-2.18, 8.1, 16.07], [-2.25, 6.13, 18.52], [-4.2, 8.1, 19.23], [-2.1, 9.95, 19.98], [-4.2, 11.94, 20.51], [-2.11, 7.28, 21.25], [-4.2, 9.3, 21.97], [-2.1, 11.3, 22.58], [-4.2, 6.63, 23.27], [-2.1, 8.63, 23.93], [-4.2, 10.63, 24.6], [-2.1, 5.97, 25.26], [-4.2, 7.96, 25.93], [-2.1, 9.96, 26.6], [-4.2, 5.31, 27.27], [-2.1, 7.3, 27.93], [-4.2, 9.3, 28.58], [-2.1, 11.3, 29.27], [-4.2, 6.63, 29.94], [-2.1, 8.63, 30.56], [-4.2, 10.63, 31.24], [-2.1, 5.99, 32.03], [-4.2, 7.98, 32.55], [0.0, 3.33, 2.09], [2.1, 1.34, 2.61], [0.0, 5.99, 3.4], [2.1, 3.99, 4.08], [0.0, 2.0, 4.71], [2.1, 0.02, 5.37], [0.0, 4.66, 6.06], [2.1, 2.67, 6.72], [0.0, 0.68, 7.38], [2.1, 5.34, 8.05], [0.0, 3.34, 8.71], [2.1, 1.35, 9.39], [-0.0, 6.01, 10.06], [2.1, 4.02, 10.72], [0.01, 2.02, 11.38], [2.12, 0.01, 12.08], [-0.01, 4.7, 12.74], [2.11, 2.69, 13.36], [0.02, 0.7, 14.05], [2.11, 5.35, 14.79], [0.01, 3.36, 15.34], [2.18, 1.45, 16.07], [-0.07, -0.43, 16.67], [2.25, -0.52, 18.52], [0.02, 1.42, 19.27], [2.1, 3.31, 19.98], [-0.01, 5.3, 20.46], [2.11, 0.64, 21.25], [0.01, 2.65, 21.97], [2.1, 4.65, 22.58], [0.01, -0.02, 23.25], [2.1, 1.98, 23.93], [0.0, 3.98, 24.6], [2.1, -0.68, 25.26], [0.0, 1.32, 25.93], [2.1, 3.32, 26.6], [0.0, -1.34, 27.26], [2.1, 0.65, 27.93], [0.0, 2.65, 28.58], [2.1, 4.65, 29.27], [0.0, -0.01, 29.94], [2.1, 1.98, 30.56], [0.0, 3.98, 31.24], [2.1, -0.66, 32.03], [0.0, 1.34, 32.55], [0.0, 9.98, 2.09], [2.1, 7.99, 2.61], [0.0, 12.63, 3.4], [2.1, 10.63, 4.08], [-0.0, 8.64, 4.71], [2.1, 6.66, 5.37], [-0.0, 11.31, 6.06], [2.1, 9.31, 6.72], [-0.0, 7.32, 7.38], [2.1, 11.98, 8.04], [-0.0, 9.99, 8.71], [2.1, 7.99, 9.38], [0.0, 12.65, 10.06], [2.1, 10.66, 10.7], [-0.01, 8.67, 11.38], [2.1, 6.68, 12.06], [0.01, 11.34, 12.74], [2.1, 9.36, 13.34], [-0.02, 7.35, 14.05], [2.15, 12.01, 14.9], [-0.01, 10.01, 15.34], [2.12, 8.14, 16.0], [0.07, 6.22, 16.67], [2.12, 6.17, 18.64], [-0.02, 8.06, 19.27], [2.1, 9.96, 19.98], [0.01, 11.94, 20.46], [2.09, 7.3, 21.29], [-0.0, 9.3, 21.97], [2.1, 11.3, 22.59], [-0.01, 6.63, 23.25], [2.1, 8.63, 23.94], [-0.0, 10.63, 24.6], [2.1, 5.97, 25.26], [-0.0, 7.96, 25.93], [2.1, 9.96, 26.6], [0.0, 5.31, 27.26], [2.1, 7.3, 27.92], [0.0, 9.3, 28.58], [2.1, 11.3, 29.27], [0.0, 6.63, 29.94], [2.1, 8.63, 30.56], [0.0, 10.63, 31.24], [2.1, 5.99, 32.03], [0.0, 7.98, 32.55], [4.2, 9.98, 2.09], [6.31, 7.99, 2.61], [4.2, 12.63, 3.4], [6.31, 10.63, 4.08], [4.2, 8.64, 4.71], [6.31, 6.66, 5.37], [4.2, 11.31, 6.06], [6.31, 9.31, 6.72], [4.2, 7.32, 7.38], [6.31, 11.98, 8.04], [4.2, 9.99, 8.71], [6.31, 7.99, 9.38], [4.2, 12.65, 10.04], [6.31, 10.66, 10.7], [4.2, 8.67, 11.36], [6.31, 6.68, 12.06], [4.2, 11.33, 12.69], [6.3, 9.36, 13.34], [4.2, 7.37, 14.02], [6.25, 12.01, 14.9], [4.2, 10.05, 15.34], [6.29, 8.14, 16.0], [4.2, 6.22, 16.66], [6.28, 6.17, 18.64], [4.2, 8.08, 19.3], [6.31, 9.96, 19.98], [4.2, 11.93, 20.56], [6.31, 7.3, 21.28], [4.2, 9.3, 21.98], [6.31, 11.3, 22.59], [4.2, 6.63, 23.26], [6.31, 8.63, 23.94], [4.2, 10.63, 24.61], [6.31, 5.97, 25.26], [4.2, 7.96, 25.93], [6.31, 9.96, 26.6], [4.2, 5.31, 27.26], [6.31, 7.3, 27.92], [4.2, 9.3, 28.58], [6.31, 11.3, 29.27], [4.2, 6.63, 29.94], [6.31, 8.63, 30.56], [4.2, 10.63, 31.24], [6.31, 5.99, 32.03], [4.2, 7.98, 32.55]], "top_of_the_easiest_route_A": [[-2.1, 7.08, 0.72], [-4.2, 11.87, 1.44], [-4.2, 9.88, 33.19], [-2.1, 5.09, 33.92], [2.1, 0.43, 0.72], [0.0, 5.23, 1.44], [0.0, 3.23, 33.19], [2.1, -1.56, 33.92], [2.1, 7.08, 0.72], [0.0, 11.87, 1.44], [0.0, 9.88, 33.19], [2.1, 5.09, 33.92], [6.31, 7.08, 0.72], [4.2, 11.87, 1.44], [4.2, 9.88, 33.19], [6.31, 5.09, 33.92], [-4.2, 7.12, 0.73], [-2.1, 11.86, 1.4], [-2.1, 9.86, 33.23], [-4.2, 5.13, 33.91], [0.0, 0.47, 0.73], [2.1, 5.21, 1.4], [2.1, 3.22, 33.23], [0.0, -1.52, 33.91], [0.0, 7.12, 0.73], [2.1, 11.86, 1.4], [2.1, 9.86, 33.23], [0.0, 5.13, 33.91], [4.2, 7.12, 0.73], [6.31, 11.86, 1.4], [6.31, 9.86, 33.23], [4.2, 5.13, 33.91], [-2.1, 10.0, 2.11], [-4.21, 8.0, 2.57], [-2.1, 12.62, 3.37], [-4.21, 10.62, 4.06], [-2.11, 8.63, 4.68], [-4.21, 6.65, 5.34], [-2.11, 11.3, 6.03], [-4.21, 9.3, 6.68], [-2.11, 7.31, 7.34], [-4.21, 11.97, 8.01], [-2.11, 9.97, 8.67], [-4.22, 7.98, 9.34], [-2.11, 12.63, 10.01], [-4.22, 10.65, 10.67], [-2.13, 8.65, 11.31], [-4.22, 6.64, 12.02], [-2.12, 11.33, 12.67], [-4.24, 9.32, 13.31], [-2.08, 7.31, 13.91], [-4.25, 12.01, 14.77], [-2.34, 10.11, 15.22], [-4.43, 8.1, 16.02], [-2.07, 5.97, 16.76], [-4.19, 6.24, 18.67], [-2.07, 8.1, 19.37], [-4.19, 9.96, 20.05], [-2.09, 11.95, 20.53], [-4.19, 7.33, 21.33], [-2.09, 9.33, 22.0], [-4.19, 11.31, 22.64], [-2.09, 6.65, 23.29], [-4.19, 8.65, 23.98], [-2.09, 10.64, 24.63], [-4.2, 5.99, 25.29], [-2.09, 7.98, 25.95], [-4.2, 9.98, 26.62], [-2.1, 5.32, 27.28], [-4.2, 7.31, 27.95], [-2.1, 9.31, 28.6], [-4.2, 11.31, 29.29], [-2.1, 6.64, 29.94], [-4.2, 8.63, 30.57], [-2.1, 10.63, 31.25], [-4.2, 6.0, 32.05], [-2.1, 8.01, 32.51], [2.1, 3.35, 2.11], [-0.0, 1.35, 2.57], [2.1, 5.98, 3.37], [-0.0, 3.98, 4.06], [2.1, 1.98, 4.68], [-0.0, 0.01, 5.34], [2.1, 4.65, 6.03], [-0.0, 2.65, 6.68], [2.1, 0.66, 7.35], [-0.01, 5.32, 8.01], [2.1, 3.33, 8.67], [-0.01, 1.33, 9.34], [2.1, 5.99, 10.0], [-0.0, 4.0, 10.66], [2.09, 2.01, 11.32], [-0.01, 0.02, 12.02], [2.09, 4.67, 12.66], [-0.01, 2.68, 13.31], [2.07, 0.71, 13.99], [0.0, 5.31, 14.79], [2.03, 3.32, 15.26], [-0.04, 1.44, 16.02], [2.04, -0.45, 16.7], [-0.01, -0.44, 18.66], [2.11, 1.44, 19.38], [0.01, 3.3, 20.05], [2.12, 5.3, 20.54], [0.01, 0.68, 21.32], [2.11, 2.68, 22.0], [0.01, 4.66, 22.64], [2.11, -0.0, 23.28], [0.01, 2.0, 23.97], [2.11, 4.0, 24.63], [0.01, -0.66, 25.29], [2.11, 1.33, 25.95], [0.01, 3.33, 26.62], [2.11, -1.32, 27.28], [0.01, 0.66, 27.95], [2.11, 2.66, 28.6], [0.0, 4.66, 29.29], [2.11, -0.0, 29.94], [0.0, 1.98, 30.57], [2.1, 3.98, 31.25], [0.0, -0.64, 32.05], [2.1, 1.36, 32.51], [2.1, 10.0, 2.11], [-0.0, 8.0, 2.57], [2.1, 12.62, 3.37], [-0.0, 10.62, 4.06], [2.1, 8.63, 4.68], [-0.0, 6.65, 5.34], [2.1, 11.3, 6.03], [-0.01, 9.3, 6.68], [2.1, 7.31, 7.34], [-0.01, 11.96, 8.01], [2.09, 9.97, 8.67], [-0.01, 7.97, 9.33], [2.09, 12.63, 10.01], [-0.01, 10.63, 10.66], [2.1, 8.64, 11.33], [0.01, 6.63, 12.0], [2.09, 11.3, 12.7], [-0.04, 9.26, 13.26], [2.1, 7.33, 14.01], [-0.03, 12.12, 14.75], [2.35, 9.94, 15.3], [0.19, 7.95, 16.12], [2.17, 6.17, 16.71], [0.03, 6.21, 18.7], [2.12, 8.08, 19.39], [0.01, 9.95, 20.04], [2.11, 11.95, 20.53], [0.01, 7.33, 21.33], [2.11, 9.33, 22.0], [0.01, 11.31, 22.64], [2.11, 6.65, 23.29], [0.01, 8.65, 23.98], [2.11, 10.64, 24.63], [0.01, 5.99, 25.29], [2.11, 7.98, 25.96], [0.01, 9.98, 26.62], [2.11, 5.32, 27.28], [0.01, 7.31, 27.95], [2.11, 9.31, 28.6], [0.0, 11.31, 29.29], [2.11, 6.64, 29.94], [0.0, 8.63, 30.57], [2.1, 10.63, 31.25], [0.0, 6.0, 32.05], [2.1, 8.01, 32.51], [6.3, 10.0, 2.11], [4.2, 8.0, 2.57], [6.3, 12.62, 3.37], [4.2, 10.62, 4.06], [6.3, 8.63, 4.68], [4.2, 6.65, 5.34], [6.3, 11.3, 6.03], [4.2, 9.3, 6.68], [6.3, 7.31, 7.34], [4.19, 11.96, 8.01], [6.3, 9.97, 8.67], [4.2, 7.98, 9.34], [6.3, 12.63, 9.99], [4.19, 10.64, 10.67], [6.3, 8.65, 11.32], [4.2, 6.65, 12.02], [6.3, 11.3, 12.65], [4.23, 9.32, 13.31], [6.29, 7.34, 14.0], [4.24, 12.0, 14.8], [6.34, 9.93, 15.24], [4.27, 8.06, 16.02], [6.31, 6.19, 16.71], [4.23, 6.22, 18.67], [6.32, 8.08, 19.38], [4.22, 9.96, 20.05], [6.32, 11.95, 20.54], [4.22, 7.33, 21.33], [6.32, 9.33, 22.0], [4.21, 11.31, 22.64], [6.32, 6.65, 23.29], [4.21, 8.65, 23.98], [6.32, 10.64, 24.63], [4.21, 5.99, 25.29], [6.31, 7.98, 25.96], [4.21, 9.98, 26.62], [6.31, 5.32, 27.28], [4.21, 7.31, 27.95], [6.31, 9.31, 28.6], [4.21, 11.31, 29.29], [6.31, 6.64, 29.94], [4.21, 8.63, 30.57], [6.31, 10.63, 31.25], [4.21, 6.0, 32.05], [6.31, 8.01, 32.51], [-4.2, 9.98, 2.1], [-2.1, 7.99, 2.62], [-4.21, 12.63, 3.4], [-2.1, 10.63, 4.08], [-4.21, 8.63, 4.71], [-2.11, 6.65, 5.37], [-4.21, 11.3, 6.06], [-2.11, 9.3, 6.72], [-4.21, 7.31, 7.38], [-2.11, 11.97, 8.05], [-4.21, 9.97, 8.72], [-2.11, 7.98, 9.37], [-4.21, 12.64, 10.05], [-2.1, 10.64, 10.72], [-4.22, 8.64, 11.37], [-2.11, 6.64, 12.03], [-4.22, 11.32, 12.73], [-2.12, 9.31, 13.36], [-4.18, 7.34, 14.06], [-2.11, 11.99, 14.76], [-4.28, 9.94, 15.33], [-4.1, 6.27, 16.65], [-2.08, 6.19, 18.65], [-4.19, 8.12, 19.25], [-2.09, 9.98, 20.01], [-4.19, 11.97, 20.51], [-2.09, 7.32, 21.29], [-4.2, 9.32, 21.98], [-2.09, 11.32, 22.6], [-4.19, 6.65, 23.26], [-2.09, 8.65, 23.95], [-4.2, 10.64, 24.61], [-2.09, 5.99, 25.27], [-4.2, 7.98, 25.94], [-2.1, 9.98, 26.6], [-4.2, 5.32, 27.27], [-2.1, 7.31, 27.93], [-4.2, 9.31, 28.59], [-2.1, 11.31, 29.28], [-4.2, 6.64, 29.94], [-2.1, 8.64, 30.56], [-4.2, 10.64, 31.25], [-2.1, 6.0, 32.04], [-4.2, 7.98, 32.56], [-0.0, 3.33, 2.1], [2.1, 1.34, 2.62], [-0.0, 5.98, 3.4], [2.1, 3.98, 4.08], [-0.0, 1.98, 4.71], [2.1, 0.0, 5.37], [-0.0, 4.65, 6.06], [2.1, 2.65, 6.72], [-0.01, 0.66, 7.38], [2.1, 5.32, 8.04], [-0.01, 3.33, 8.71], [2.09, 1.32, 9.38], [-0.01, 5.99, 10.04], [2.1, 4.0, 10.7], [-0.0, 2.0, 11.36], [2.09, -0.01, 12.08], [-0.01, 4.68, 12.72], [2.09, 2.68, 13.32], [-0.01, 0.69, 14.0], [2.09, 5.33, 14.8], [-0.02, 3.33, 15.3], [2.03, 1.42, 15.97], [-0.02, -0.5, 16.64], [2.12, -0.46, 18.62], [0.01, 1.45, 19.26], [2.11, 3.33, 19.99], [0.01, 5.31, 20.52], [2.12, 0.67, 21.28], [0.01, 2.67, 21.98], [2.11, 4.67, 22.6], [0.01, -0.0, 23.26], [2.11, 2.0, 23.95], [0.01, 4.0, 24.61], [2.11, -0.66, 25.27], [0.01, 1.33, 25.94], [2.11, 3.33, 26.6], [0.01, -1.33, 27.27], [2.11, 0.66, 27.93], [0.0, 2.66, 28.59], [2.11, 4.66, 29.28], [0.0, -0.01, 29.94], [2.1, 1.99, 30.56], [0.0, 3.99, 31.25], [2.1, -0.65, 32.04], [0.0, 1.34, 32.56], [-0.0, 9.98, 2.1], [2.1, 7.99, 2.62], [-0.0, 12.63, 3.4], [2.1, 10.63, 4.08], [-0.0, 8.63, 4.71], [2.1, 6.65, 5.37], [-0.0, 11.3, 6.06], [2.1, 9.3, 6.72], [-0.01, 7.31, 7.38], [2.09, 11.96, 8.05], [-0.01, 9.97, 8.71], [2.09, 7.98, 9.38], [-0.01, 12.62, 10.07], [2.08, 10.64, 10.73], [-0.02, 8.64, 11.36], [2.09, 6.66, 12.06], [-0.02, 11.27, 12.83], [2.05, 9.33, 13.4], [-0.01, 7.36, 14.06], [2.06, 11.88, 14.88], [-1.06, 9.27, 16.19], [2.14, 8.12, 16.02], [-0.02, 6.11, 16.69], [2.12, 6.18, 18.64], [0.03, 8.08, 19.31], [2.12, 9.98, 19.98], [0.02, 11.97, 20.5], [2.12, 7.32, 21.3], [0.02, 9.32, 21.98], [2.11, 11.32, 22.59], [0.01, 6.65, 23.26], [2.11, 8.65, 23.95], [0.01, 10.64, 24.61], [2.11, 5.99, 25.27], [0.01, 7.98, 25.94], [2.11, 9.98, 26.61], [0.01, 5.32, 27.27], [2.11, 7.31, 27.93], [0.0, 9.31, 28.59], [2.11, 11.31, 29.28], [0.0, 6.64, 29.94], [2.1, 8.64, 30.56], [0.0, 10.64, 31.25], [2.1, 6.0, 32.04], [0.0, 7.98, 32.56], [4.2, 9.98, 2.1], [6.3, 7.99, 2.62], [4.2, 12.63, 3.4], [6.3, 10.63, 4.08], [4.2, 8.63, 4.71], [6.3, 6.65, 5.37], [4.2, 11.3, 6.06], [6.3, 9.3, 6.72], [4.2, 7.31, 7.38], [6.3, 11.97, 8.04], [4.19, 9.97, 8.72], [6.3, 7.98, 9.38], [4.19, 12.63, 10.05], [6.3, 10.65, 10.7], [4.19, 8.65, 11.37], [6.3, 6.65, 12.04], [4.19, 11.32, 12.75], [6.31, 9.33, 13.31], [4.19, 7.34, 14.02], [6.32, 12.02, 14.81], [4.3, 9.99, 15.34], [6.32, 8.07, 15.98], [4.22, 6.16, 16.65], [6.31, 6.19, 18.64], [4.22, 8.11, 19.26], [6.32, 9.98, 19.98], [4.22, 11.97, 20.5], [6.32, 7.32, 21.29], [4.22, 9.32, 21.98], [6.32, 11.32, 22.59], [4.22, 6.65, 23.27], [6.32, 8.65, 23.95], [4.21, 10.64, 24.61], [6.32, 5.99, 25.27], [4.21, 7.98, 25.94], [6.31, 9.98, 26.6], [4.21, 5.32, 27.27], [6.31, 7.31, 27.93], [4.21, 9.31, 28.59], [6.31, 11.31, 29.28], [4.21, 6.64, 29.94], [6.31, 8.64, 30.56], [4.21, 10.64, 31.25], [6.31, 6.0, 32.04], [4.21, 7.98, 32.56]]}, "run_times": ["search for forms and paths on the learned potential PET-MAD (391 atoms): 6,351 s on 16 vCPUs (AMD EPYC).", "r²SCAN relaxations of forms, paths and saddles in the DFT code, 51 runs (391 atoms): 211 to 5,090 s each on 16 vCPUs (AMD EPYC, AMD EPYC 9755, Intel Xeon, Intel Xeon 6975P-C, Intel Xeon Platinum 8375C).", "search for forms and paths on the learned potential PET-MAD, 13 runs (127 to 391 atoms): 3 to 758 s each on 8 vCPUs (AMD EPYC, Intel Xeon).", "r²SCAN single point, with a search for lower electronic states, in the DFT code, 13 runs (391 atoms): 22 to 24 s each on one H100.", "HSE06 stresses of the perfect crystal, for its lattice, in the DFT code (2 atoms): 10 s on 16 vCPUs (Intel Xeon).", "HSE06 single point, with a search for lower electronic states, in the DFT code, 5 runs (391 atoms): 89 to 95 s each on one H100.", "r²SCAN electronic permittivity of the perfect crystal (2 atoms): 8 s on 16 vCPUs (Intel Xeon).", "DD-PBE0 stresses of the perfect crystal, for its lattice, in the DFT code (2 atoms): 11 s on 16 vCPUs (AMD EPYC).", "DD-PBE0 single point, with a search for lower electronic states, in the DFT code, 5 runs (391 atoms): 124 to 142 s each on one H100.", "PBEsol stresses of the perfect crystal, for its lattice, in the DFT code (2 atoms): 7 s on 16 vCPUs (Intel Xeon).", "PBEsol single point, with a search for lower electronic states, in the DFT code, 5 runs (391 atoms): 18 to 29 s each on one H100.", "r²SCAN single point, with a search for lower electronic states, in the DFT code (392 atoms): 20 s on one H200.", "HSE06 single point, with a search for lower electronic states, in the DFT code, 4 runs (127 to 392 atoms): 18 to 90 s each on one H200.", "DD-PBE0 single point, with a search for lower electronic states, in the DFT code, 4 runs (127 to 392 atoms): 20 to 123 s each on one H200.", "PBEsol single point, with a search for lower electronic states, in the DFT code (392 atoms): 17 s on one H200.", "r²SCAN band edges of the perfect crystal (2 atoms): 8 s on 16 vCPUs (Intel Xeon).", "HSE06 band edges of the perfect crystal (2 atoms): 7 s on 16 vCPUs (Intel Xeon).", "DD-PBE0 band edges of the perfect crystal (2 atoms): 8 s on 16 vCPUs (AMD EPYC).", "PBEsol band edges of the perfect crystal (2 atoms): 5 s on 16 vCPUs (Intel Xeon).", "r²SCAN relaxations of forms, paths and saddles in the DFT code, 4 runs (127 atoms): 112 to 748 s each on 8 vCPUs (AMD EPYC, Intel Xeon).", "r²SCAN single point, with a search for lower electronic states, in the DFT code, 3 runs (127 to 128 atoms): 210 to 222 s each on 8 vCPUs (AMD EPYC).", "PBEsol single point, with a search for lower electronic states, in the DFT code, 3 runs (127 to 128 atoms): 144 to 170 s each on 8 vCPUs (AMD EPYC, Intel Xeon)."]}